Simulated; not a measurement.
{"formula": "Sr2P3", "space_group": "P2_1/c", "property": "Bader charges", "method": {"name": "r²SCAN+rVV10, with Bader's analysis of the density", "program": "our DFT code", "known_error": "In our tests on over 100 crystals, our DFT code's and VASP's mean charges of an element differed by 0.01 e in the median, and by about 0.3 e at most, in perchlorates, where our DFT code's match a calculation with all the electrons."}, "notes": ["Sites are numbered by element in the order of the structure's list, and are given only where an element's atoms differ by 0.05 e or more.", "A Bader charge is not an oxidation state: in a salt it's usually smaller, and in an alloy it also counts how the atoms share the space.", "Our own script averages the atoms' charges, and gives any maximum of the density on a bond between two like atoms of a non-metal or metalloid to those atoms.", "The remaining notes are on the crystal's structure and ground state.", "The gap in r²SCAN+rVV10 is typically 20 to 30% too narrow, by our tests."], "structure": {"cell": {"a": 6.061, "b": 11.687, "c": 13.851, "beta": 90.63}, "sites": [["Sr", "4e", 0.0472, 0.0217, 0.2599], ["Sr", "4e", 0.2469, 0.6243, 0.5155], ["Sr", "4e", 0.2526, 0.1255, 0.4908], ["Sr", "4e", 0.4516, 0.7284, 0.267], ["P", "4e", 0.0226, 0.238, 0.6631], ["P", "4e", 0.1108, 0.2026, 0.818], ["P", "4e", 0.2303, 0.1386, 0.0784], ["P", "4e", 0.2657, 0.6077, 0.0868], ["P", "4e", 0.3806, 0.0549, 0.8258], ["P", "4e", 0.4741, 0.0142, 0.6733]], "relaxed_in": "r²SCAN+rVV10", "starting_structure": "a guess, made by putting other elements into another crystal's structure, and relaxing or resizing it with learned potentials"}, "values": {"mean_charges_e": {"Sr": 1.42, "P": -0.95}, "charges_of_unlike_sites_e": {"Sr1": 1.39, "Sr2": 1.47, "Sr3": 1.42, "Sr4": 1.4, "P1": -0.81, "P2": -0.77, "P3": -1.26, "P4": -1.25, "P5": -0.79, "P6": -0.8}, "mean_basin_volumes_Å3": {"Sr": 19.2, "P": 28.1}}, "ground_state": {"method": "r²SCAN+rVV10", "program": "our DFT code", "energy_above_hull_meV_per_atom": 28, "magnetic_order": "none"}, "run_times": {"this_property": ["Our DFT code, r²SCAN+rVV10 single point with Bader charges (40 atoms, 40 k-points): 35 s on 16 vCPUs (AMD EPYC)."]}}